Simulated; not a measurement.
{"material": "P31c Ge₃N₄(10-10) on P4/nmm NdOBr(001)", "family": "junctions of semiconductors and insulators", "design": {"substrate": "NdOBr", "film": "Ge3N4", "fit": 1}, "method": "One abrupt interface between two stoichiometric slabs in vacuum, at 0 K, with the film strained to the substrate. Indices are on the axes of each space group's standard setting. Each crystal was relaxed beforehand in r²SCAN+rVV10 in VASP. The learned potential PET-MAD ranked its faces and endings, and with D3 chose the arrangement, and but for magnetic metals and some other magnets set the film's thinning and inner displacements and each slab's far face, which DFT holds as they are. r²SCAN+rVV10 in our DFT code (PAW, 480 eV, dipole correction) relaxed up to 6 Å on each side of the interface, and the same atoms of each slab alone, for up to three pairs of endings. The values are those of the pair with the highest work of separation less the cost of its two cuts, which is the potential's less what the bare slabs gain in DFT. Band edges are those of the unstrained bulk crystals in HSE06, plus any spin–orbit shift from r²SCAN in VASP, lined up by the atoms' potentials in each slab's middle, and followed to the interface along any field there.", "check_against_measurements": {"summary": "The valence offsets were compared with published measurements on 103 pairs, whatever face was measured, and the conduction offsets on 40, many of them derived from measured gaps. They were 0.91 and 0.93 eV off (root mean square). Half of the valence offsets were within 0.38 eV, but 19 missed by over 1 eV, and the worst by 3.9 eV. Sorted afterwards, those with a face that is said to be made neutral by a partly filled plane, or with a warning of a field, did no better than predicting no change, and those with a gap of over 6 eV were about 1.2 eV off. The work and the dipole are unchecked. About a fifth of the library was added after this comparison: most of its magnets, ordered alloys and semimetals, every crystal of over 24 atoms, and those with Pr, Nd or a noble gas.", "properties": {"valence offset": {"bar": "missed, with a mean error in a change of 0.92 eV, against a bar of 0.35 and 1.76 for predicting no change", "least_change_taken_as_resolved": "0.95 eV"}, "conduction offset": {"bar": "missed, with a mean error in a change of 0.70 eV, against a bar of 0.35 and 1.42 for predicting no change", "least_change_taken_as_resolved": "0.95 eV"}}}, "warnings": ["The 4f electrons of Nd are held in the core, as for a trivalent atom, by pslibrary's PAW files with an added f projector that was set by agreement with VASP.", "In real NdOBr, 4f levels can lie inside this gap, which may then be narrower by half an eV or more, and neither code has them.", "Only those faces of Ge₃N₄ that have small cells were tried, so it may have one of lower energy.", "Nothing tests how far the two crystals would react in time, or whether this interface could be grown. Other faces, endings or oxygen contents can give very different values."], "caution": "Some of these results are doubtful; see the notes after them.", "substrate": {"formula": "NdOBr", "space_group": "P4/nmm", "lattice_lengths_A": [4.047, 4.047, 7.501], "face": "(001)", "cells_in_the_ending": 1, "outer_planes_before_relaxing": "Br, Nd at 1.5 Å, O₂ at 2.7 Å", "on_the_relaxed_bare_face": "each element's outermost atom lies at a depth of 0.0 Å for Br, 1.6 Å for Nd and 2.8 Å for O", "hse06_gap_eV": 5.5, "r2scan_rvv10_gap_without_spin_orbit_coupling_eV": 4.92, "spin_orbit_coupling_included": true, "bare_ionisation_energy_eV": 7.71, "bare_electron_affinity_eV": 2.22}, "film": {"formula": "Ge3N4", "space_group": "P31c", "lattice_lengths_A": [8.207, 8.207, 5.936], "face": "(10-10)", "cells_in_the_ending": 1, "outer_planes_before_relaxing": "Ge, GeN at 0.7 Å, N₄ at 1.3 Å, Ge at 1.8 Å (the cut goes through a plane of Ge₂, and leaves it partly filled, with Ge)", "on_the_relaxed_bare_face": "each element's outermost atom lies at a depth of 0.0 Å for Ge and 0.1 Å for N", "note": "The lattice lengths are the unstrained crystal's, and the bare levels the strained film's.", "hse06_gap_eV": 3.82, "r2scan_rvv10_gap_without_spin_orbit_coupling_eV": 2.77, "spin_orbit_coupling_included": true, "bare_ionisation_energy_eV": 6.65, "bare_electron_affinity_eV": 2.82}, "fit": "2 cells of Ge₃N₄(10-10) on 6 of NdOBr(001), with [1-210] along [100], in 98.3 Å² and 276 atoms; the film is strained by +2.3% and −1.4% in the plane and −0.2% along its normal", "values": {"valence_offset_eV": 2.07, "conduction_offset_eV": 0.4, "work_of_separation_J_per_m2": 0.32, "shortest_distance_across_A": 2.71, "interface_dipole_eV": 1.01, "alignment": "staggered (type II), with the lower conduction edge in NdOBr and the higher valence edge in Ge₃N₄"}, "standard_errors": {}, "definitions": {"valence_offset_eV": "The film's valence edge less the substrate's.", "conduction_offset_eV": "The film's conduction edge less the substrate's.", "work_of_separation_J_per_m2": "The energy to part the interface into two relaxed slabs, with the film still strained.", "shortest_distance_across_A": "The shortest distance between an atom of the substrate and one of the film.", "interface_dipole_eV": "How far joining raises the film's levels against the substrate's, from where a common vacuum level puts them."}, "search": ["the learned potential PET-MAD, with D3's dispersion, relaxed 32 placings, and has a work of separation of 0.40 J/m² for this one", "NdOBr ends, before relaxing and in one cell of its face, in Br, Nd at 1.5 Å, O₂ at 2.7 Å", "Ge₃N₄ ends, before relaxing and in one cell of its face, in Ge, GeN at 0.7 Å, N₄ at 1.3 Å, Ge at 1.8 Å (the cut goes through a plane of Ge₂, and leaves it partly filled, with Ge)", "the potential has no spin, and was given La in place of Nd"], "other_endings": [], "bonding": "shortest distance across 2.71 Å (Ge–Br, the film's atom first); contacts within 1.17 times their covalent radii and 0.7 Å of both atoms' shortest: Ge–Br 2.0 per nm² at 2.71–2.76 Å", "structure": {"cell_A": [[8.094, 0.0, 0.0], [0.0, 12.141, 0.0], [0.0, 0.0, 57.6]], "symbols": "Br Nd O O Nd Br Br Nd O O Nd Br Br Nd O O Nd Br Br Nd O O Nd Br Br Nd O O Nd Br Br Nd O O Nd Br Br Nd O O Nd Br Br Nd O O Nd Br Br Nd O O Nd Br Br Nd O O Nd Br Br Nd O O Nd Br Br Nd O O Nd Br Br Nd O O Nd Br Br Nd O O Nd Br Br Nd O O Nd Br Br Nd O O Nd Br Br Nd O O Nd Br Br Nd O O Nd Br Ge Ge N N N N N Ge Ge Ge Ge N N N N N N Ge Ge Ge Ge N N N N N Ge Ge Ge Ge N N N N N Ge Ge Ge Ge N N N N N N Ge Ge Ge Ge N N N N N Ge Ge Ge Ge N N N N N Ge Ge Ge Ge N N N N N N Ge Ge Ge Ge N N N N N Ge Ge Ge Ge N N N N N Ge Ge Ge Ge N N N N N N Ge Ge Ge Ge N N N N N Ge Ge Ge Ge N N N N N Ge Ge Ge Ge N N N N N N Ge Ge Ge Ge N N N N N Ge Ge Ge Ge N N N N N Ge Ge Ge Ge N N N N N N Ge Ge Ge Ge N N N N N Ge Ge", "substrate_atoms": 108, "positions_from_the_learned_potential_A": [[2.02, 0.0, 7.0], [0.0, 2.02, 8.63], [0.0, 0.0, 9.87], [2.03, 2.02, 9.86], [2.02, 0.0, 11.11], [0.0, 2.02, 12.64], [2.02, 0.0, 14.75], [0.0, 2.02, 16.27], [0.0, 0.0, 17.45], [2.02, 2.02, 17.45], [2.02, 0.0, 18.63], [0.0, 2.02, 20.14], [2.02, 0.0, 22.25], [0.0, 2.01, 23.83], [0.01, 0.01, 25.18], [2.03, 2.01, 25.08], [2.09, 12.14, 26.32], [7.99, 2.3, 28.07], [2.02, 4.05, 7.0], [0.0, 6.07, 8.63], [0.0, 4.05, 9.87], [2.03, 6.07, 9.86], [2.02, 4.05, 11.11], [0.0, 6.07, 12.64], [2.02, 4.05, 14.75], [0.0, 6.07, 16.27], [0.0, 4.05, 17.45], [2.02, 6.07, 17.45], [2.02, 4.05, 18.63], [0.0, 6.07, 20.14], [2.02, 4.05, 22.25], [0.0, 6.07, 23.74], [0.01, 4.04, 25.03], [2.04, 6.06, 24.96], [2.06, 4.09, 26.23], [0.02, 6.14, 27.74], [2.02, 8.1, 7.0], [0.0, 10.12, 8.63], [0.0, 8.1, 9.87], [2.03, 10.12, 9.86], [2.02, 8.1, 11.11], [0.0, 10.12, 12.64], [2.02, 8.09, 14.75], [0.0, 10.12, 16.27], [0.0, 8.09, 17.45], [2.02, 10.12, 17.45], [2.02, 8.09, 18.63], [0.0, 10.12, 20.14], [2.02, 8.09, 22.25], [0.01, 10.14, 23.81], [0.01, 8.11, 24.99], [2.03, 10.14, 25.06], [2.07, 8.06, 26.2], [8.08, 9.86, 27.92], [6.07, 0.0, 7.0], [4.05, 2.02, 8.63], [4.05, 0.0, 9.87], [6.07, 2.02, 9.86], [6.07, 0.0, 11.11], [4.05, 2.02, 12.64], [6.07, 0.0, 14.75], [4.05, 2.02, 16.27], [4.05, 0.0, 17.45], [6.07, 2.02, 17.45], [6.07, 0.0, 18.63], [4.05, 2.02, 20.14], [6.07, 0.0, 22.25], [4.04, 2.02, 23.77], [4.04, 0.0, 25.04], [6.07, 2.01, 25.06], [6.01, 12.14, 26.28], [4.04, 2.06, 27.9], [6.07, 4.05, 7.0], [4.05, 6.07, 8.63], [4.05, 4.05, 9.87], [6.07, 6.07, 9.86], [6.07, 4.05, 11.11], [4.05, 6.07, 12.64], [6.07, 4.05, 14.75], [4.05, 6.07, 16.27], [4.05, 4.05, 17.45], [6.07, 6.07, 17.45], [6.07, 4.05, 18.63], [4.05, 6.07, 20.14], [6.07, 4.05, 22.25], [4.05, 6.07, 23.69], [4.04, 4.05, 24.97], [6.06, 6.07, 24.95], [6.03, 4.1, 26.22], [4.08, 6.08, 27.81], [6.07, 8.1, 7.0], [4.05, 10.12, 8.63], [4.05, 8.1, 9.87], [6.07, 10.12, 9.86], [6.07, 8.1, 11.11], [4.05, 10.12, 12.64], [6.07, 8.09, 14.75], [4.05, 10.12, 16.27], [4.05, 8.09, 17.45], [6.07, 10.12, 17.45], [6.07, 8.09, 18.63], [4.05, 10.12, 20.14], [6.07, 8.09, 22.25], [4.04, 10.12, 23.75], [4.05, 8.09, 24.95], [6.07, 10.14, 25.04], [6.04, 8.06, 26.2], [4.07, 10.07, 27.88], [7.93, 6.36, 50.6], [1.43, 3.17, 50.0], [0.04, 2.09, 50.53], [0.74, 4.96, 50.03], [3.04, 2.67, 50.31], [6.2, 0.44, 50.07], [5.55, 3.56, 49.67], [6.61, 2.18, 49.42], [5.76, 5.18, 48.87], [0.72, 5.12, 48.11], [3.86, 3.24, 48.81], [4.1, 5.05, 48.13], [1.53, 3.47, 48.03], [7.12, 2.06, 47.66], [7.09, 5.16, 47.62], [1.59, 0.55, 47.63], [4.22, 1.94, 47.48], [3.35, 6.4, 47.14], [0.74, 2.1, 47.08], [5.75, 2.12, 46.47], [6.75, 5.17, 45.85], [5.83, 0.6, 45.43], [5.84, 3.63, 45.42], [3.07, 6.05, 45.32], [0.79, 2.0, 45.25], [0.23, 5.03, 44.92], [1.41, 6.43, 44.64], [4.48, 6.43, 44.2], [0.44, 3.39, 44.08], [5.46, 3.39, 43.63], [4.28, 1.99, 43.35], [4.83, 5.03, 43.03], [7.12, 3.02, 42.95], [1.79, 0.6, 42.85], [1.78, 3.64, 42.84], [2.72, 2.13, 42.38], [1.7, 5.17, 41.8], [4.78, 5.17, 41.19], [7.37, 3.39, 41.17], [0.1, 5.04, 40.91], [5.64, 3.64, 40.6], [3.07, 2.13, 40.59], [3.07, 5.16, 40.59], [5.64, 0.6, 40.58], [0.1, 2.0, 40.27], [7.37, 6.43, 40.01], [4.79, 2.14, 39.99], [1.7, 2.13, 39.38], [2.72, 5.17, 38.8], [1.78, 0.6, 38.34], [1.79, 3.63, 38.33], [7.12, 6.05, 38.23], [4.83, 2.0, 38.15], [4.28, 5.03, 37.83], [5.45, 6.43, 37.55], [0.44, 6.43, 37.11], [4.48, 3.39, 36.98], [1.41, 3.39, 36.54], [0.23, 1.99, 36.26], [0.78, 5.03, 35.94], [3.07, 3.02, 35.86], [5.83, 0.6, 35.76], [5.83, 3.64, 35.75], [6.75, 2.13, 35.32], [5.74, 5.16, 34.71], [0.74, 5.14, 34.09], [3.35, 3.36, 34.04], [4.21, 4.98, 33.71], [1.59, 3.59, 33.57], [7.09, 2.12, 33.57], [7.11, 5.08, 33.53], [1.55, 0.44, 33.18], [4.11, 2.01, 33.06], [3.86, 6.27, 32.36], [0.73, 2.09, 33.06], [5.76, 2.13, 32.3], [6.61, 5.16, 31.76], [5.56, 0.5, 31.51], [6.17, 3.45, 31.08], [3.03, 5.72, 30.86], [0.75, 1.94, 31.2], [0.06, 5.05, 30.71], [1.4, 6.19, 31.18], [7.9, 3.26, 30.49], [7.93, 0.29, 50.6], [1.43, 9.24, 50.0], [0.04, 8.16, 50.53], [0.74, 11.03, 50.03], [3.04, 8.74, 50.31], [6.2, 6.51, 50.07], [5.55, 9.63, 49.67], [6.61, 8.25, 49.42], [5.76, 11.25, 48.87], [0.72, 11.19, 48.11], [3.86, 9.31, 48.81], [4.1, 11.12, 48.13], [1.53, 9.54, 48.03], [7.12, 8.13, 47.66], [7.09, 11.23, 47.62], [1.59, 6.62, 47.63], [4.22, 8.01, 47.48], [3.35, 0.33, 47.14], [0.74, 8.17, 47.08], [5.75, 8.19, 46.47], [6.75, 11.24, 45.85], [5.83, 6.67, 45.43], [5.84, 9.7, 45.42], [3.07, 12.12, 45.32], [0.79, 8.07, 45.25], [0.23, 11.1, 44.92], [1.41, 0.36, 44.64], [4.48, 0.36, 44.2], [0.44, 9.46, 44.08], [5.46, 9.46, 43.63], [4.28, 8.06, 43.35], [4.83, 11.1, 43.03], [7.12, 9.09, 42.95], [1.79, 6.67, 42.85], [1.78, 9.71, 42.84], [2.72, 8.2, 42.38], [1.7, 11.24, 41.8], [4.78, 11.24, 41.19], [7.37, 9.46, 41.17], [0.1, 11.11, 40.91], [5.64, 9.71, 40.6], [3.07, 8.2, 40.59], [3.07, 11.23, 40.59], [5.64, 6.67, 40.58], [0.1, 8.07, 40.27], [7.37, 0.36, 40.01], [4.79, 8.21, 39.99], [1.7, 8.2, 39.38], [2.72, 11.24, 38.8], [1.78, 6.67, 38.34], [1.79, 9.7, 38.33], [7.12, 12.12, 38.23], [4.83, 8.07, 38.15], [4.28, 11.1, 37.83], [5.45, 0.36, 37.55], [0.44, 0.36, 37.11], [4.48, 9.46, 36.98], [1.41, 9.46, 36.54], [0.23, 8.06, 36.26], [0.78, 11.1, 35.94], [3.07, 9.09, 35.86], [5.83, 6.67, 35.76], [5.83, 9.71, 35.75], [6.75, 8.2, 35.31], [5.74, 11.23, 34.71], [0.75, 11.2, 34.1], [3.35, 9.42, 34.03], [4.22, 11.04, 33.69], [1.59, 9.65, 33.55], [7.09, 8.19, 33.55], [7.12, 11.16, 33.55], [1.52, 6.51, 33.14], [4.11, 8.07, 33.04], [3.86, 0.21, 32.35], [0.72, 8.17, 33.01], [5.77, 8.2, 32.27], [6.61, 11.25, 31.79], [5.56, 6.56, 31.5], [6.19, 9.54, 31.08], [3.03, 11.87, 30.82], [0.72, 8.0, 31.11], [0.06, 11.19, 30.75], [1.41, 0.16, 31.22], [7.92, 9.4, 30.47]], "relaxed_positions_A": [[2.02, 0.0, 7.0], [0.0, 2.02, 8.63], [0.0, 0.0, 9.87], [2.03, 2.02, 9.86], [2.02, 0.0, 11.11], [0.0, 2.02, 12.64], [2.02, 0.0, 14.75], [0.0, 2.02, 16.27], [0.0, 0.0, 17.45], [2.02, 2.02, 17.45], [2.02, 0.0, 18.63], [0.0, 2.02, 20.14], [2.02, 0.0, 22.25], [0.0, 2.01, 23.85], [0.0, 0.0, 25.11], [2.03, 2.01, 25.01], [2.09, 12.14, 26.2], [8.03, 2.24, 27.89], [2.02, 4.05, 7.0], [0.0, 6.07, 8.63], [0.0, 4.05, 9.87], [2.03, 6.07, 9.86], [2.02, 4.05, 11.11], [0.0, 6.07, 12.64], [2.02, 4.05, 14.75], [0.0, 6.07, 16.27], [0.0, 4.05, 17.45], [2.02, 6.07, 17.45], [2.02, 4.05, 18.63], [0.0, 6.07, 20.14], [2.02, 4.05, 22.25], [0.01, 6.07, 23.77], [0.0, 4.04, 24.98], [2.04, 6.06, 24.91], [2.06, 4.08, 26.14], [0.02, 6.13, 27.63], [2.02, 8.1, 7.0], [0.0, 10.12, 8.63], [0.0, 8.1, 9.87], [2.03, 10.12, 9.86], [2.02, 8.1, 11.11], [0.0, 10.12, 12.64], [2.02, 8.09, 14.75], [0.0, 10.12, 16.27], [0.0, 8.09, 17.45], [2.02, 10.12, 17.45], [2.02, 8.09, 18.63], [0.0, 10.12, 20.14], [2.02, 8.09, 22.25], [0.0, 10.14, 23.83], [0.01, 8.1, 24.93], [2.03, 10.13, 24.99], [2.06, 8.06, 26.11], [8.09, 9.88, 27.76], [6.07, 0.0, 7.0], [4.05, 2.02, 8.63], [4.05, 0.0, 9.87], [6.07, 2.02, 9.86], [6.07, 0.0, 11.11], [4.05, 2.02, 12.64], [6.07, 0.0, 14.75], [4.05, 2.02, 16.27], [4.05, 0.0, 17.45], [6.07, 2.02, 17.45], [6.07, 0.0, 18.63], [4.05, 2.02, 20.14], [6.07, 0.0, 22.25], [4.05, 2.03, 23.79], [4.05, 0.0, 24.96], [6.07, 2.01, 25.0], [6.01, 12.14, 26.19], [4.03, 2.04, 27.76], [6.07, 4.05, 7.0], [4.05, 6.07, 8.63], [4.05, 4.05, 9.87], [6.07, 6.07, 9.86], [6.07, 4.05, 11.11], [4.05, 6.07, 12.64], [6.07, 4.05, 14.75], [4.05, 6.07, 16.27], [4.05, 4.05, 17.45], [6.07, 6.07, 17.45], [6.07, 4.05, 18.63], [4.05, 6.07, 20.14], [6.07, 4.05, 22.25], [4.05, 6.07, 23.72], [4.05, 4.05, 24.92], [6.07, 6.06, 24.9], [6.04, 4.08, 26.14], [4.09, 6.08, 27.67], [6.07, 8.1, 7.0], [4.05, 10.12, 8.63], [4.05, 8.1, 9.87], [6.07, 10.12, 9.86], [6.07, 8.1, 11.11], [4.05, 10.12, 12.64], [6.07, 8.09, 14.75], [4.05, 10.12, 16.27], [4.05, 8.09, 17.45], [6.07, 10.12, 17.45], [6.07, 8.09, 18.63], [4.05, 10.12, 20.14], [6.07, 8.09, 22.25], [4.05, 10.12, 23.77], [4.05, 8.09, 24.9], [6.07, 10.14, 24.98], [6.04, 8.06, 26.11], [4.06, 10.08, 27.73], [7.91, 6.36, 50.52], [1.41, 3.17, 49.92], [0.03, 2.09, 50.45], [0.72, 4.96, 49.95], [3.02, 2.67, 50.23], [6.18, 0.44, 49.99], [5.53, 3.56, 49.6], [6.59, 2.18, 49.34], [5.74, 5.18, 48.79], [0.71, 5.12, 48.03], [3.84, 3.24, 48.74], [4.08, 5.05, 48.05], [1.51, 3.47, 47.95], [7.1, 2.06, 47.58], [7.08, 5.16, 47.54], [1.57, 0.55, 47.56], [4.2, 1.94, 47.4], [3.33, 6.4, 47.06], [0.72, 2.1, 47.0], [5.73, 2.12, 46.4], [6.73, 5.17, 45.77], [5.81, 0.6, 45.36], [5.82, 3.63, 45.35], [3.06, 6.05, 45.24], [0.77, 2.0, 45.17], [0.21, 5.03, 44.85], [1.39, 6.43, 44.56], [4.47, 6.43, 44.12], [0.42, 3.39, 44.0], [5.44, 3.39, 43.56], [4.26, 1.99, 43.27], [4.81, 5.03, 42.95], [7.1, 3.02, 42.88], [1.77, 0.6, 42.77], [1.77, 3.64, 42.76], [2.7, 2.13, 42.31], [1.69, 5.17, 41.72], [4.77, 5.17, 41.11], [7.35, 3.39, 41.09], [0.08, 5.04, 40.83], [5.62, 3.64, 40.52], [3.05, 2.13, 40.51], [3.05, 5.16, 40.51], [5.62, 0.6, 40.5], [0.08, 2.0, 40.19], [7.35, 6.43, 39.94], [4.77, 2.14, 39.91], [1.68, 2.13, 39.3], [2.7, 5.17, 38.72], [1.77, 0.6, 38.26], [1.77, 3.63, 38.25], [7.1, 6.05, 38.15], [4.82, 2.0, 38.07], [4.26, 5.03, 37.75], [5.44, 6.43, 37.47], [0.42, 6.43, 37.03], [4.47, 3.39, 36.9], [1.39, 3.39, 36.46], [0.22, 1.99, 36.18], [0.77, 5.03, 35.86], [3.06, 3.02, 35.78], [5.82, 0.6, 35.68], [5.81, 3.64, 35.67], [6.73, 2.13, 35.25], [5.73, 5.16, 34.63], [0.73, 5.13, 34.02], [3.34, 3.35, 33.96], [4.22, 4.96, 33.6], [1.58, 3.59, 33.49], [7.08, 2.14, 33.48], [7.1, 5.11, 33.45], [1.53, 0.44, 33.1], [4.1, 2.0, 32.98], [3.85, 6.27, 32.27], [0.72, 2.09, 32.99], [5.75, 2.13, 32.22], [6.6, 5.18, 31.68], [5.54, 0.51, 31.41], [6.17, 3.46, 31.01], [3.03, 5.74, 30.75], [0.74, 1.93, 31.12], [0.06, 5.05, 30.64], [1.4, 6.19, 31.11], [7.91, 3.26, 30.45], [7.91, 0.29, 50.52], [1.41, 9.24, 49.92], [0.03, 8.16, 50.45], [0.72, 11.03, 49.95], [3.02, 8.74, 50.23], [6.18, 6.51, 49.99], [5.53, 9.63, 49.6], [6.59, 8.25, 49.34], [5.74, 11.25, 48.79], [0.71, 11.19, 48.03], [3.84, 9.31, 48.74], [4.08, 11.12, 48.05], [1.51, 9.54, 47.95], [7.1, 8.13, 47.58], [7.08, 11.23, 47.54], [1.57, 6.62, 47.56], [4.2, 8.01, 47.4], [3.33, 0.33, 47.06], [0.72, 8.17, 47.0], [5.73, 8.19, 46.4], [6.73, 11.24, 45.77], [5.81, 6.67, 45.36], [5.82, 9.7, 45.35], [3.06, 12.12, 45.24], [0.77, 8.07, 45.17], [0.21, 11.1, 44.85], [1.39, 0.36, 44.56], [4.47, 0.35, 44.12], [0.42, 9.46, 44.0], [5.44, 9.46, 43.56], [4.26, 8.06, 43.27], [4.81, 11.1, 42.95], [7.1, 9.09, 42.88], [1.77, 6.67, 42.77], [1.77, 9.71, 42.76], [2.7, 8.2, 42.31], [1.69, 11.24, 41.72], [4.77, 11.24, 41.11], [7.35, 9.46, 41.09], [0.08, 11.11, 40.83], [5.62, 9.71, 40.52], [3.05, 8.2, 40.51], [3.05, 11.23, 40.51], [5.62, 6.67, 40.5], [0.08, 8.07, 40.19], [7.35, 0.36, 39.94], [4.77, 8.21, 39.91], [1.68, 8.2, 39.3], [2.7, 11.24, 38.72], [1.77, 6.67, 38.26], [1.77, 9.7, 38.25], [7.1, 12.12, 38.15], [4.82, 8.07, 38.07], [4.26, 11.1, 37.75], [5.44, 0.36, 37.47], [0.42, 0.35, 37.03], [4.47, 9.46, 36.9], [1.39, 9.46, 36.46], [0.22, 8.06, 36.18], [0.77, 11.1, 35.86], [3.06, 9.09, 35.78], [5.82, 6.67, 35.68], [5.81, 9.71, 35.67], [6.73, 8.2, 35.24], [5.73, 11.23, 34.63], [0.74, 11.2, 34.02], [3.34, 9.42, 33.95], [4.22, 11.02, 33.59], [1.58, 9.65, 33.46], [7.08, 8.21, 33.47], [7.11, 11.18, 33.46], [1.51, 6.51, 33.06], [4.1, 8.07, 32.96], [3.85, 0.2, 32.27], [0.71, 8.16, 32.94], [5.76, 8.2, 32.2], [6.6, 11.27, 31.71], [5.55, 6.57, 31.4], [6.19, 9.55, 31.01], [3.02, 11.83, 30.75], [0.72, 8.0, 31.04], [0.04, 11.2, 30.65], [1.4, 0.15, 31.15], [7.93, 9.41, 30.43]], "largest_force_eV_per_A": 0.076}, "notes_on_the_results": {"warnings": ["Alone, the slab of Ge₃N₄ has states deep in its gap, as a face that isn't fully reconstructed does. Its bare levels, the dipole and the work may therefore be far from a real surface's, and so may the line-up where the crystals hardly bond."]}, "run_times": ["structure search with the learned potential PET-MAD and D3 (276 atoms): 752 s on 16 vCPUs (AMD EPYC).", "r²SCAN+rVV10 potentials and edges of a bulk crystal in our DFT code, 2 runs (6 to 28 atoms): 9 to 26 s each on 16 vCPUs (AMD EPYC).", "HSE06 band edges of a bulk crystal in our DFT code (6 atoms): 27 s on 16 vCPUs (AMD EPYC).", "HSE06 band edges of a bulk crystal in our DFT code (28 atoms): 16 s on 60 vCPUs (AMD EPYC).", "r²SCAN+rVV10 relaxation of a slab in our DFT code, 3 runs (108 to 276 atoms): 177 to 3,480 s each on 16 vCPUs (Intel Xeon).", "r²SCAN+rVV10 single point of a slab in our DFT code (276 atoms): 448 s on 60 vCPUs (Intel Xeon).", "r²SCAN+rVV10 single point of a slab in our DFT code, 2 runs (108 to 168 atoms): 96 to 279 s each on 16 vCPUs (Intel Xeon)."]}